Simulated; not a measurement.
{"property": "local vibrational modes of a defect", "host": "polar orthorhombic HfO₂", "formula": "HfO2", "defect": "Si on a site of Hf paired with Sr on a site of Hf", "symbol": "Si_Hf–Sr_Hf", "charge": "-2", "space_group_of_the_host": "Pca2_1", "series": ["Local modes of Si on a site of Hf paired with another defect, in polar orthorhombic HfO₂", "Local modes of Si_Hf–Sr_Hf in polar orthorhombic HfO₂, by charge", "Local modes of Si_Hf–Sr_Hf(-2) across hosts"], "method": "Every value is calculated by DFT, and not measured, in the plane-wave PAW program VASP 6.6.1, and is in the meta-GGA r²SCAN unless it's under another method's name. The cell has 96 sites, on the lattice of r²SCAN in our DFT code, with one mean-value k-point, a cutoff of 500 eV and the PAW files Hf_sv_GW, O_GW_new, Si and Sr_sv_GW. Its charge has a uniform background, and its forces no correction for that. Each run began with a rough one in PBEsol, from neutral atoms, whose mismatch in charge can set off a BRMIX warning there. The form and spin that it starts from were the lowest at this charge in HSE06, in a search of many sites, shapes and spins in our DFT code, on an earlier build, in which this charge is stable for some Fermi levels. That leaves out states whose carrier spreads into the host's bands. Such a search misses a lower form in about 4% of cases. r²SCAN relaxed that start, and moved the light atom (Si#1) by ±0.02 Å along three axes. The other force constants began as the perfect supercell's in r²SCAN, with guessed springs for new bonds. Those that a local mode needs were then calculated, by further moves along it, until at least 95% of it lay along calculated moves. That analysis is by our own code. To compare methods, the screened hybrid HSE06 and the GGAs PBEsol and RPBE were each set to relax the defect in that cell, and to move it there along the highest of those modes, up to three (only the highest of a degenerate set), allowing for a small change in their shape. All keep that one lattice. Each method's own would change its values. There is no dispersion term, spin–orbit coupling, temperature or zero-point expansion of the lattice.", "lab_check": "For modes of heavier atoms, r²SCAN passed a check against 45 measured lines in semiconductors, with none in an oxide. It found no mode for one. Its harmonic values of the rest were 2.0% off on average and 9% at worst, and its changes between defects in one host were 8% off, with the right sign in 269 of the 270 that were over 3%. HSE06 was about 2% off, and PBEsol and RPBE 3 to 4% too low. Over both H and heavier atoms, 45 isotope shifts were 4.6% off. Most of the measured lines were read in abstracts, reviews and tables, and no mode in a gap of the host's bands was among them.", "known_error": "In 95 defects in oxides, nitrides and other crystals with wide gaps, a cell of about twice this size changed local modes by 0.5% on average and 2.6% at most, but for one that relaxed otherwise. A 2×2×2 k-mesh changed those of about 120 defects by 0.2% on average and 3% at most. Harder PAW files at 950 eV changed 115 defects' modes by 0.5% on average and 7% at most. Moving every atom changed three defects' by at most 0.2%. A mode near a band's edge can count as local in one cell and not in another, and one can be missed if it's weakly localised, above all in a gap, or if it lies mostly on a displaced neighbour. Under 1,000 cm⁻¹ HSE06's values, which come from its forces, are now and then rough. ", "definitions": "A local mode here lies outside the perfect crystal's phonon bands (over 1% above their top, or in a gap and 2.5% clear of them), and has at least 30% of its kinetic energy on the light atoms and their neighbours. The defect's other atoms may have modes of their own, which are given apart, and only where they were calculated and lie over 2% above the bands. The point group is that of the atoms within about 3 Å of the defect, to 0.05 Å. Modes that it makes degenerate are given as one, at their mean, since the cell's shape and its k-points can split them, and can lower the point group too. Wavenumbers are harmonic unless they're called anharmonic, and are for each element's commonest isotope. Whether a mode shows in infrared absorption or Raman scattering isn't calculated. A light atom's force constants and own wavenumbers are with every other atom held, along its three principal axes, and aren't lines of a spectrum. Its quartiles are those of the wavenumbers among which its kinetic energy along that axis is shared once all atoms move. Inside the host's bands these are rough, since they rest mostly on the perfect crystal's force constants, and are no sharp lines. A small v is a vacancy.", "structure_in_r²SCAN": {"shape": "One Sr lies on a 7-fold site of Hf, with 8 O at 2.35 to 2.98 Å. One Si lies 0.56 Å from a 7-fold site of Hf, with 4 O at 1.66 to 1.71 Å. Those two atoms are 3.29 Å apart.", "point_group": "C1", "atoms_Å": {"Si#1": "0.000 0.000 0.000", "O#2": "1.353 -0.009 -0.956", "O#3": "-0.785 -1.210 -0.828", "O#4": "0.612 -0.644 1.422", "O#5": "-1.065 1.157 0.682", "Sr#6": "2.534 -2.063 -0.362"}, "largest_force_left_eV/Å": 0.007}, "electrons_in_r²SCAN": {"net_spin_μB": 0, "least_gap_within_one_spin_at_the_k_point_eV": 4.79, "energies_of_other_net_spins_above_it_unrelaxed_eV": {"2 μB": 4.91}}, "top_of_the_host's_phonon_bands_in_r²SCAN": "786 cm⁻¹, from the force constants of a perfect cell of 144 sites. Those lack the long-range field of the longest longitudinal optical waves, which may lie higher, or in a gap. Without that field a gap among the optical bands can also close, and a mode in it then isn't listed.", "local_modes": [{"r²SCAN_wavenumber_cm⁻¹": 883, "degeneracy": 1, "lies": "12% above the host's phonon bands", "shares_of_its_kinetic_energy": {"O#2": 0.37, "O#3": 0.32, "Si#1": 0.22}, "moves_for_a_longest_of_1": {"Si#1": "-0.20 0.28 0.46", "O#2": "0.75 0.19 -0.63", "O#3": "-0.59 -0.64 -0.34", "O#4": "-0.03 -0.07 0.09", "O#5": "0.09 -0.08 -0.06"}, "changes_of_bonds_with_those_moves": {"Si#1–O#2": 1.41, "Si#1–O#3": 1.26, "Si#1–O#4": -0.13, "Si#1–O#5": -0.63}, "isotopes_in_r²SCAN": [{"change": "³⁰Si in place of ²⁸Si at Si#1", "wavenumber_cm⁻¹": 877, "shift_cm⁻¹": -6.0}], "by_method_cm⁻¹": {"r²SCAN": 883, "HSE06": 891, "PBEsol": 846, "RPBE": 851}, "methods'_range_as_%_of_their_mean": 5.3}, {"r²SCAN_wavenumber_cm⁻¹": 839, "degeneracy": 1, "lies": "7% above the host's phonon bands", "shares_of_its_kinetic_energy": {"Si#1": 0.28, "O#3": 0.25, "O#2": 0.21, "O#4": 0.08}, "moves_for_a_longest_of_1": {"Si#1": "0.74 0.24 0.16", "O#2": "-0.66 -0.15 0.61", "O#3": "-0.60 -0.70 -0.40", "O#4": "-0.20 0.22 -0.46", "O#5": "-0.10 0.00 0.03"}, "changes_of_bonds_with_those_moves": {"Si#1–O#2": -1.4, "Si#1–O#3": 1.59, "Si#1–O#4": -0.86, "Si#1–O#5": 0.31}, "isotopes_in_r²SCAN": [{"change": "³⁰Si in place of ²⁸Si at Si#1", "wavenumber_cm⁻¹": 831, "shift_cm⁻¹": -7.6}], "by_method_cm⁻¹": {"r²SCAN": 839, "HSE06": 847, "PBEsol": 802, "RPBE": 802}, "methods'_range_as_%_of_their_mean": 5.4}, {"r²SCAN_wavenumber_cm⁻¹": 818, "degeneracy": 1, "lies": "4% above the host's phonon bands, but so near them that the longest longitudinal optical waves, which the cell lacks, may reach it", "motion": "It mainly stretches O#4–Si#1.", "shares_of_its_kinetic_energy": {"O#4": 0.53, "Si#1": 0.23, "O#3": 0.06, "O#5": 0.02}, "moves_for_a_longest_of_1": {"Si#1": "0.03 0.22 -0.44", "O#2": "-0.07 -0.02 0.08", "O#3": "-0.22 -0.25 -0.08", "O#4": "0.30 -0.50 0.81", "O#5": "-0.13 0.12 0.09"}, "changes_of_bonds_with_those_moves": {"Si#1–O#2": -0.38, "Si#1–O#3": 0.29, "Si#1–O#4": 1.43, "Si#1–O#5": 0.24}, "isotopes_in_r²SCAN": [{"change": "³⁰Si in place of ²⁸Si at Si#1", "wavenumber_cm⁻¹": 812, "shift_cm⁻¹": -6.1}, {"change": "¹⁸O in place of ¹⁶O at O#4", "no_value": "It then mixes with other modes, or no longer counts as local."}], "by_method_cm⁻¹": {"r²SCAN": 818, "HSE06": 829, "PBEsol": 791, "RPBE": 795}, "methods'_range_as_%_of_their_mean": 4.7}], "light_atoms_in_r²SCAN": [{"atom": "Si#1", "neighbours_Å": {"O#2": 1.657, "O#3": 1.663, "O#4": 1.676, "O#5": 1.715}, "principal_axes": [{"axis": "-0.55 0.32 0.77", "force_constant_eV/Å²": 40.1, "own_wavenumber_cm⁻¹": 624, "quartiles_cm⁻¹": [350, 570, 820]}, {"axis": "0.82 0.02 0.58", "force_constant_eV/Å²": 33.3, "own_wavenumber_cm⁻¹": 569, "quartiles_cm⁻¹": [270, 500, 820]}, {"axis": "-0.17 -0.95 0.27", "force_constant_eV/Å²": 28.6, "own_wavenumber_cm⁻¹": 527, "quartiles_cm⁻¹": [300, 420, 690]}]}], "bonds_by_method_Å": {"mean from Si#1 to O#2, O#3, O#4 and O#5": {"r²SCAN": 1.678, "HSE06": 1.673, "PBEsol": 1.695, "RPBE": 1.698}}, "host_crystal": {"primitive_cell_Å": ["0.0000 5.0301 0.0000", "0.0000 0.0000 5.0588", "5.2461 0.0000 0.0000"], "supercell_matrices": {"96 sites": [[0, 0, 2], [1, 2, 0], [-2, 0, 1]]}}, "run_times": ["r²SCAN relaxation, force constants and local modes, in VASP, in the small cell (96 atoms): 4,131 s on 16 vCPUs (Intel Xeon).", "HSE06 relaxation and displacements, in VASP, in the small cell (96 atoms): 9,117 s on 32 vCPUs (Intel Xeon).", "PBEsol relaxation and displacements, in VASP, in the small cell (96 atoms): 1,341 s on 16 vCPUs (Intel Xeon).", "RPBE relaxation and displacements, in VASP, in the small cell (96 atoms): 2,647 s on 16 vCPUs (AMD EPYC).", "r²SCAN single point at another spin, in VASP, in the small cell (96 atoms): 774 s on 32 vCPUs (AMD EPYC)."]}